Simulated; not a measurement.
{"series": "A free film of wurtzite (P6₃mc) AlN with (10-10) faces, 6 layers of cations thick, in a 2×1 cell, at its crystal's own lattice, with n × (HF taken up) on each face of the cell", "what_changes": "the number n", "about": "These values are gathered from the members' own records, and the series may have further members that aren't given here. A pair of members is compared in the methods that have both. The methods disagree on it if two put it in opposite orders, each by more than any stated margin, and it's otherwise too close to tell if one is within that margin. Signs are counted likewise. A percentage is null where the mean size is within the margin. Agreement between methods doesn't show that they're right.", "quantities": [{"quantity": "the mean surface energy of its two faces, against free HF at 0 K, in J/m²", "methods_and_checks": ["Single points, in VASP unless another code is named, on r²SCAN+rVV10 structures that the learned potential PET-MAD searched, at 0 K with static nuclei. One-shot HSE06 is HSE06's energy and levels on r²SCAN+rVV10's orbitals, without self-consistency. It hasn't been checked against measurements. A search with twice the effort, from another seed, found a lower form, by over 0.02 J/m², in 3 of 34 films with an ending or moved ions that keep their phase. The largest gain was 0.09 J/m², or 8% of their mean surface energy. The records give the forms so found, but a film with no such start may have missed as much."], "members": [{"member": "n = 2", "r²SCAN+rVV10": -1.22, "r²SCAN": -1.334, "PBEsol": -1.167, "LDA": -1.332, "one-shot HSE06": -1.219}, {"member": "n = 3", "note": "Some of its molecules are on no cation, and its levels depend on how those are turned, so they aren't compared.", "r²SCAN+rVV10": -1.52, "r²SCAN": -1.587, "PBEsol": -1.405, "LDA": -1.702, "one-shot HSE06": -1.404}], "agreement": {"margin": 0.02, "all methods": {"on_each_member's_sign": {"agree": 2, "disagree": 0}, "on_each_pair's_order": {"agree": 1, "disagree": 0}}, "r²SCAN against r²SCAN+rVV10": {"on_each_member's_sign": {"agree": 2, "disagree": 0}, "on_each_pair's_order": {"agree": 1, "disagree": 0}, "mean_difference": -0.0905, "mean_absolute_difference_as_percent_of_the_mean_size": 6.6, "mean_absolute_difference_in_changes_between_members_as_percent_of_their_mean_size": 15.7}, "PBEsol against r²SCAN+rVV10": {"on_each_member's_sign": {"agree": 2, "disagree": 0}, "on_each_pair's_order": {"agree": 1, "disagree": 0}, "mean_difference": 0.084, "mean_absolute_difference_as_percent_of_the_mean_size": 6.1, "mean_absolute_difference_in_changes_between_members_as_percent_of_their_mean_size": 20.7}, "LDA against r²SCAN+rVV10": {"on_each_member's_sign": {"agree": 2, "disagree": 0}, "on_each_pair's_order": {"agree": 1, "disagree": 0}, "mean_difference": -0.147, "mean_absolute_difference_as_percent_of_the_mean_size": 10.7, "mean_absolute_difference_in_changes_between_members_as_percent_of_their_mean_size": 23.3}, "one-shot HSE06 against r²SCAN+rVV10": {"on_each_member's_sign": {"agree": 2, "disagree": 0}, "on_each_pair's_order": {"agree": 1, "disagree": 0}, "mean_difference": 0.0585, "mean_absolute_difference_as_percent_of_the_mean_size": 4.3, "mean_absolute_difference_in_changes_between_members_as_percent_of_their_mean_size": 38.3}}}, {"quantity": "the film's energy over the compound's usual crystal, against free HF at 0 K, in meV per cation", "methods_and_checks": ["Single points, in VASP unless another code is named, on r²SCAN+rVV10 structures that the learned potential PET-MAD searched, at 0 K with static nuclei. One-shot HSE06 is HSE06's energy and levels on r²SCAN+rVV10's orbitals, without self-consistency. It hasn't been checked against measurements. A search with twice the effort, from another seed, found a lower form, by over 0.02 J/m², in 3 of 34 films with an ending or moved ions that keep their phase. The largest gain was 0.09 J/m², or 8% of their mean surface energy. The records give the forms so found, but a film with no such start may have missed as much."], "members": [{"member": "n = 2", "r²SCAN+rVV10": -195.7, "r²SCAN": -213.9, "PBEsol": -187.2, "LDA": -213.6, "one-shot HSE06": -195.5}, {"member": "n = 3", "note": "Some of its molecules are on no cation, and its levels depend on how those are turned, so they aren't compared.", "r²SCAN+rVV10": -243.7, "r²SCAN": -254.5, "PBEsol": -225.2, "LDA": -273.0, "one-shot HSE06": -225.1}], "agreement": {"margin": 3.0, "all methods": {"on_each_member's_sign": {"agree": 2, "disagree": 0}, "on_each_pair's_order": {"agree": 1, "disagree": 0}}, "r²SCAN against r²SCAN+rVV10": {"on_each_member's_sign": {"agree": 2, "disagree": 0}, "on_each_pair's_order": {"agree": 1, "disagree": 0}, "mean_difference": -14.5, "mean_absolute_difference_as_percent_of_the_mean_size": 6.6, "mean_absolute_difference_in_changes_between_members_as_percent_of_their_mean_size": 15.4}, "PBEsol against r²SCAN+rVV10": {"on_each_member's_sign": {"agree": 2, "disagree": 0}, "on_each_pair's_order": {"agree": 1, "disagree": 0}, "mean_difference": 13.5, "mean_absolute_difference_as_percent_of_the_mean_size": 6.1, "mean_absolute_difference_in_changes_between_members_as_percent_of_their_mean_size": 20.8}, "LDA against r²SCAN+rVV10": {"on_each_member's_sign": {"agree": 2, "disagree": 0}, "on_each_pair's_order": {"agree": 1, "disagree": 0}, "mean_difference": -23.6, "mean_absolute_difference_as_percent_of_the_mean_size": 10.7, "mean_absolute_difference_in_changes_between_members_as_percent_of_their_mean_size": 23.8}, "one-shot HSE06 against r²SCAN+rVV10": {"on_each_member's_sign": {"agree": 2, "disagree": 0}, "on_each_pair's_order": {"agree": 1, "disagree": 0}, "mean_difference": 9.4, "mean_absolute_difference_as_percent_of_the_mean_size": 4.3, "mean_absolute_difference_in_changes_between_members_as_percent_of_their_mean_size": 38.3}}}, {"quantity": "the energy of the change from the bare film, against free HF at 0 K, in eV for each (HF taken up)", "methods_and_checks": ["Single points, in VASP unless another code is named, on r²SCAN+rVV10 structures that the learned potential PET-MAD searched, at 0 K with static nuclei. One-shot HSE06 is HSE06's energy and levels on r²SCAN+rVV10's orbitals, without self-consistency. It hasn't been checked against measurements. A search with twice the effort, from another seed, found a lower form, by over 0.02 J/m², in 3 of 34 films with an ending or moved ions that keep their phase. The largest gain was 0.09 J/m², or 8% of their mean surface energy. The records give the forms so found, but a film with no such start may have missed as much."], "members": [{"member": "n = 2", "r²SCAN+rVV10": -3.717, "r²SCAN": -3.639, "PBEsol": -3.389, "LDA": -3.653, "one-shot HSE06": -3.448}, {"member": "n = 3", "note": "Some of its molecules are on no cation, and its levels depend on how those are turned, so they aren't compared.", "r²SCAN+rVV10": -2.67, "r²SCAN": -2.588, "PBEsol": -2.411, "LDA": -2.672, "one-shot HSE06": -2.417}], "agreement": {"margin": 0.03, "all methods": {"on_each_member's_sign": {"agree": 2, "disagree": 0}, "on_each_pair's_order": {"agree": 1, "disagree": 0}}, "r²SCAN against r²SCAN+rVV10": {"on_each_member's_sign": {"agree": 2, "disagree": 0}, "on_each_pair's_order": {"agree": 1, "disagree": 0}, "mean_difference": 0.08, "mean_absolute_difference_as_percent_of_the_mean_size": 2.5, "mean_absolute_difference_in_changes_between_members_as_percent_of_their_mean_size": 0.4}, "PBEsol against r²SCAN+rVV10": {"on_each_member's_sign": {"agree": 2, "disagree": 0}, "on_each_pair's_order": {"agree": 1, "disagree": 0}, "mean_difference": 0.294, "mean_absolute_difference_as_percent_of_the_mean_size": 9.2, "mean_absolute_difference_in_changes_between_members_as_percent_of_their_mean_size": 6.6}, "LDA against r²SCAN+rVV10": {"on_each_member's_sign": {"agree": 2, "disagree": 0}, "on_each_pair's_order": {"agree": 1, "disagree": 0}, "mean_difference": 0.031, "mean_absolute_difference_as_percent_of_the_mean_size": 1.0, "mean_absolute_difference_in_changes_between_members_as_percent_of_their_mean_size": 6.3}, "one-shot HSE06 against r²SCAN+rVV10": {"on_each_member's_sign": {"agree": 2, "disagree": 0}, "on_each_pair's_order": {"agree": 1, "disagree": 0}, "mean_difference": 0.261, "mean_absolute_difference_as_percent_of_the_mean_size": 8.2, "mean_absolute_difference_in_changes_between_members_as_percent_of_their_mean_size": 1.5}}}, {"quantity": "the mean surface stress, in N/m", "methods_and_checks": ["Single points, in VASP unless another code is named, on r²SCAN+rVV10 structures that the learned potential PET-MAD searched, at 0 K with static nuclei. One-shot HSE06 is HSE06's energy and levels on r²SCAN+rVV10's orbitals, without self-consistency. It hasn't been checked against measurements. A search with twice the effort, from another seed, found a lower form, by over 0.02 J/m², in 3 of 34 films with an ending or moved ions that keep their phase. The largest gain was 0.09 J/m², or 8% of their mean surface energy. The records give the forms so found, but a film with no such start may have missed as much."], "members": [{"member": "n = 2", "r²SCAN+rVV10": -0.68}, {"member": "n = 3", "note": "Some of its molecules are on no cation, and its levels depend on how those are turned, so they aren't compared.", "r²SCAN+rVV10": -1.03}]}, {"quantity": "the polar shift in the film's middle, as a percentage of the crystal's", "methods_and_checks": ["Single points, in VASP unless another code is named, on r²SCAN+rVV10 structures that the learned potential PET-MAD searched, at 0 K with static nuclei. One-shot HSE06 is HSE06's energy and levels on r²SCAN+rVV10's orbitals, without self-consistency. It hasn't been checked against measurements. A search with twice the effort, from another seed, found a lower form, by over 0.02 J/m², in 3 of 34 films with an ending or moved ions that keep their phase. The largest gain was 0.09 J/m², or 8% of their mean surface energy. The records give the forms so found, but a film with no such start may have missed as much. With hydrogen on the faces, the levels depend on which of several nearly tied arrangements is lowest. In 33 of our first 94 watered films with several forms, those within 0.1 eV of each other differed by over 0.5 eV in the vacuum's step, and by up to 1.9 eV, or 30% of an ionisation energy."], "members": [{"member": "n = 2", "r²SCAN+rVV10": 100.0}, {"member": "n = 3", "note": "Some of its molecules are on no cation, and its levels depend on how those are turned, so they aren't compared.", "r²SCAN+rVV10": 100.0}]}]}